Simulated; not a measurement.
{"formula": "TaSe4At", "space_group": "P-1", "property": "orbital make-up of the electronic states", "method": {"name": "r²SCAN+rVV10, with Löwdin's projections of the states", "program": "our DFT code", "known_error": "In our tests on 61 crystals, our DFT code and VASP agreed within 0.05 eV on a centre and 1 point on a share nine times in ten, but another choice of orbitals often changes a share by 10 to 60% of itself, and typically moves a centre by 0.1 eV, or by 0.3 for an early metal's d and 0.7 for a metal's p."}, "notes": ["Our DFT code projects the states on free atoms' orbitals, made orthogonal by Löwdin's method, and our own script averages over energy, so counts and shares are approximate.", "A shell's centre is the mean energy of the middle 80% of its filled states, over all its element's atoms, and its marks are the means around their 10% and 90% points. Its count includes its share of the bonds, so a formally empty shell has one too.", "Energies are from the Fermi level, and states are counted down to −17 eV. A shell may have gaps between its marks, so its centre is a mean and needn't be a level. Weight in a distant band can pull a mark far out, and the centre too.", "Densities of states are of both spins, and are converged to about 5%, except beside narrow peaks and in dips. Those at the Fermi level are averaged over about 0.1 eV, so beside a steep edge they take in its tail.", "The rest of the states lies in shells that aren't named, such as most elements' outer s, or in no orbital, as between the atoms. Most metals' empty p shells aren't projected on, so their neighbours' counts and shares take in part of that weight.", "These states are calculated without spin–orbit coupling, which would split At 6p, Se 4p and Ta 5d.", "The remaining notes are on the crystal's structure and ground state.", "Nearly all the compounds of At from which the hull is built are copies of like elements' compounds, so a missing competing phase is likelier than usual.", "Spin–orbit coupling, left out unless a result names it, is strong in At. In our r²SCAN tests it raised four astatides' formation energies by 0.2 eV per At atom, lowered KAtF₄'s by as much, and narrowed the astatides' gaps by up to 0.9 eV."], "caution": "The crystal's structure or ground state is in some doubt; see the notes after the results.", "structure": {"cell": {"a": 6.507, "b": 7.471, "c": 8.355, "alpha": 103.01, "beta": 112.78, "gamma": 102.08}, "sites": [["Ta", "2i", 0.249, 0.4981, 0.4992], ["Se", "2i", 0.0539, 0.7742, 0.4728], ["Se", "2i", 0.1826, 0.7026, 0.7662], ["Se", "2i", 0.3757, 0.1973, 0.3955], ["Se", "2i", 0.4098, 0.5968, 0.2729], ["At", "2i", 0.1501, 0.2323, 0.923]], "relaxed_in": "r²SCAN+rVV10", "starting_structure": "a guess, made by putting other elements into another crystal's structure, with its cell estimated from like compounds, by learned potentials and a fit to DFT's volumes"}, "values": {"filled_shells": {"Ta 5d": {"electrons_per_atom": 3.8, "centre_eV": null, "lower_mark_eV": null, "upper_mark_eV": -0.7}, "Se 4p": {"electrons_per_atom": 4.1, "centre_eV": -2.98, "lower_mark_eV": -5.5, "upper_mark_eV": -0.8}, "At 6p": {"electrons_per_atom": 5.2, "centre_eV": -1.11, "lower_mark_eV": -3.8, "upper_mark_eV": -0.3}}, "states_at_the_fermi_level_per_eV_per_atom": 0.24, "mean_states_per_eV_per_atom_in_ranges_from_the_fermi_level": {"−1.5 to 0 eV": 0.97, "−0.3 to 0 eV": 0.62, "0 to 0.3 eV": 0.13, "0 to 1.5 eV": 0.11}, "shares_at_the_fermi_level_percent": {"Se 4p": 45, "At 6p": 37, "Ta 5d": 15, "the rest": 4}, "states_at_the_fermi_level_per_eV_per_atom_of_its_element": {"Ta 5d": 0.21, "Se 4p": 0.16, "At 6p": 0.54}}, "ground_state": {"method": "r²SCAN+rVV10", "program": "our DFT code", "energy_above_hull_meV_per_atom": 34, "magnetic_order": "none"}, "notes_on_the_results": {"notes": ["Part of Ta 5d lies far down, among the s bands, which pull its lower mark down to −10.0 eV, and can pull its centre too, which comes out at −3.15 eV, so neither is given as a value.", "Within 1.5 eV of the Fermi level the density of states, per eV and atom and averaged over about 0.1 eV, is highest (1.24) at −0.45 eV. It stays above half of that from −1.88 to −0.12 eV, which reaches beyond those 1.5 eV. Within 1.5 eV of the Fermi level it is lowest (0.098) at +1.10 eV.", "The remaining notes are on the crystal's structure and ground state.", "The crystal's relaxation moved far from the starting structure.", "Spin–orbit coupling takes the ground state's density of states at the Fermi level from 0.24 to 0.41 per eV per atom."]}, "run_times": {"this_property": ["Our DFT code, r²SCAN+rVV10 single point with density of states (12 atoms, 175 k-points, 1,080-point k-mesh for the density of states): 82 s on 16 vCPUs (AMD EPYC)."]}}